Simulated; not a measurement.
{"material": "P6₃/mmc Co(0001) on P6₃mc InN(0001)A", "family": "metals on semiconductors and insulators", "design": {"substrate": "InN", "film": "Co", "fit": 1}, "method": "One abrupt interface between two stoichiometric slabs in vacuum, at 0 K, with the film strained to the substrate. Indices are on the axes of each space group's standard setting. Each crystal was relaxed beforehand in r²SCAN+rVV10 in VASP. The learned potential PET-MAD ranked its faces and endings, and with D3 chose the arrangement, and but for magnetic metals and some other magnets set the film's thinning and inner displacements and each slab's far face, which DFT holds as they are. r²SCAN+rVV10 in our DFT code (PAW, 480 eV, dipole correction) relaxed up to 6 Å on each side of the interface, and the same atoms of each slab alone, for up to three pairs of endings. The values are those of the pair with the highest work of separation less the cost of its two cuts, which is the potential's less what the bare slabs gain in DFT. Band edges are those of the unstrained bulk crystals in HSE06, plus any spin–orbit shift from r²SCAN in VASP, lined up by the atoms' potentials in each slab's middle, and followed to the interface along any field there.", "check_against_measurements": {"summary": "The barriers were compared with published measurements on 249 pairs, whatever face was measured and with a pair's two barriers related by its measured gap, and were 0.45 eV off for electrons and 0.53 for holes (root mean square), with the largest misses on wide gaps. Their differences between two substrates under one metal beat predicting none, though for electrons only narrowly without the gaps of over 5 eV, but those between two metals on one substrate didn't: they were 0.44 eV off against 0.38, though 70% of those measured at 0.2 eV or more had the right sign. The works were compared with those of 62 pairs, mostly from liquid drops on ceramics or glass and then raised by 28% (the median by which the solid metals' calculated surface energies exceed their liquids' measured surface tensions), and were 0.76 J/m² too high on average, most of all on nitrides, SiC and diamond, and their differences were worse than predicting none (1.04 against 0.54 J/m²). The dipole is unchecked. Where two metals' barriers were calculated to differ by 0.65 eV or more, the measured difference was typically a third of that, so a ranking of metals is the calculation's, and may not hold in real contacts. The 25 electron barriers that were calculated at 0.6 eV or less, with 1.5 eV or more for holes, were 0.5 eV too low on average. About a fifth of the library was added after this comparison: most of its magnets, ordered alloys and semimetals, every crystal of over 24 atoms, and those with Pr, Nd or a noble gas. Eleven electron barriers with those metals, seven of them Cr's, were then 0.77 eV off, or 0.43 without Cr on BN, which was 2.2 eV too low. Three more were stopped unfinished.", "properties": {"electron barrier": {"bar": "missed, with an error in a change of substrate of 0.63 eV, against a bar of 0.40 and 1.31 for predicting no change", "least_change_taken_as_resolved": "0.65 eV"}, "hole barrier": {"bar": "missed, with an error in a change of substrate of 0.80 eV, against a bar of 0.40 and 1.71 for predicting no change", "least_change_taken_as_resolved": "0.8 eV"}}, "failed": {"a barrier's change between two metals on one substrate": "an error of 0.44 eV, against a bar of 0.40 and 0.38 for predicting no change", "work of separation": "an error in a change of 1.04 J/m², against a bar of 0.45 and 0.54 for predicting no change"}}, "known_limit": "Against measurements of liquid metals on crystals with a gap, this method's works of separation did worse than predicting no change. They are those of ideal, clean faces, and can be many times the measured ones, above all on diamond, SiC and nitrides.", "warnings": ["Nothing tests how far the two crystals would react in time, or whether this interface could be grown. Other faces, endings or oxygen contents can give very different values."], "caution": "Some of these results are doubtful; see the notes after them.", "substrate": {"formula": "InN", "space_group": "P6_3mc", "lattice_lengths_A": [3.54, 3.54, 5.723], "face": "(0001)A", "cells_in_the_ending": 4, "outer_planes_before_relaxing": "N, In₄ at 2.2 Å, N₄ at 2.9 Å", "on_the_relaxed_bare_face": "each element's outermost atom lies at a depth of 0.0 Å for N and 1.2 Å for In", "hse06_gap_eV": 0.68, "r2scan_rvv10_gap_without_spin_orbit_coupling_eV": 0.04, "spin_orbit_coupling_included": true, "bare_ionisation_energy_eV": 5.9, "bare_electron_affinity_eV": 5.21}, "film": {"formula": "Co", "space_group": "P6_3/mmc", "lattice_lengths_A": [2.466, 2.466, 4.003], "face": "(0001)", "cells_in_the_ending": 1, "outer_planes_before_relaxing": "Co, Co at 2.0 Å", "note": "The lattice lengths are the unstrained crystal's, and the bare levels the strained film's.", "bare_work_function_eV": 5.27}, "fit": "9 cells of Co(0001) on 4 of InN(0001)A, with [1-210] along [11-20], in 43.4 Å² and 118 atoms; the film is strained by −4.3% and −4.3% in the plane and +4.7% along its normal", "values": {"electron_barrier_eV": -0.24, "hole_barrier_eV": 0.92, "work_of_separation_J_per_m2": 3.06, "shortest_distance_across_A": 1.83, "interface_dipole_eV": 0.3}, "standard_errors": {"electron_barrier_eV": 0.24, "hole_barrier_eV": 0.24, "interface_dipole_eV": 0.24}, "definitions": {"electron_barrier_eV": "The substrate's conduction edge less the Fermi level.", "hole_barrier_eV": "The Fermi level less the substrate's valence edge.", "work_of_separation_J_per_m2": "The energy to part the interface into two relaxed slabs, with the film still strained.", "shortest_distance_across_A": "The shortest distance between an atom of the substrate and one of the film.", "interface_dipole_eV": "How far joining raises the film's levels against the substrate's, from where a common vacuum level puts them.", "standard_errors": "Rough allowances for tied endings, a field in a slab, charge in r²SCAN's bands or a semimetal's gap on the k-mesh. They aren't statistical, and leave out the method's own error."}, "search": ["the learned potential PET-MAD, with D3's dispersion, relaxed 32 placings of 2 pairs of endings, and has a work of separation of 3.40 J/m² for this one", "InN(0001)A is made neutral by a partly filled outer plane, and ends, before relaxing and in 4 cells of its face, in N, In₄ at 2.2 Å, N₄ at 2.9 Å", "Co ends, before relaxing and in one cell of its face, in Co, Co at 2.0 Å", "the potential has no spin, and was given Ni in place of Co", "in the search, ferromagnetic Co kept its bulk's structure throughout"], "other_endings": [], "bonding": "shortest distance across 1.83 Å (Co–N, the film's atom first); contacts within 1.17 times their covalent radii and 0.7 Å of both atoms' shortest: Co–N 6.9 per nm² at 1.83–1.84 Å, Co–In 6.9 per nm² at 2.89–2.90 Å", "structure": {"cell_A": [[7.081, 0.0, 0.0], [-3.54, 6.132, 0.0], [0.0, 0.0, 48.0]], "symbols": "N N N In In In In N N N N In In In In N N N N In In In In N N N N In In In In N N N N In In In In N N N N In In In In N N N N In In In In N N N N In In In In N Co Co Co Co Co Co Co Co Co Co Co Co Co Co Co Co Co Co Co Co Co Co Co Co Co Co Co Co Co Co Co Co Co Co Co Co Co Co Co Co Co Co Co Co Co Co Co Co Co Co Co Co Co Co", "substrate_atoms": 64, "positions_from_the_learned_potential_A": [[1.8, 5.08, 7.18], [3.54, 2.08, 7.18], [-1.8, 5.09, 7.18], [5.12, 0.9, 7.79], [3.54, 4.08, 7.76], [1.97, 0.91, 7.8], [-0.0, 4.3, 7.79], [5.32, 1.03, 9.95], [3.54, 4.09, 9.98], [1.76, 1.03, 9.95], [0.0, 4.07, 9.95], [1.79, 5.1, 10.63], [3.54, 2.06, 10.63], [-1.79, 5.1, 10.63], [0.0, 2.04, 10.65], [1.77, 5.11, 12.8], [3.54, 2.04, 12.8], [-1.77, 5.11, 12.8], [-0.0, 2.04, 12.8], [5.31, 1.02, 13.49], [3.54, 4.09, 13.49], [1.77, 1.02, 13.49], [-0.0, 4.09, 13.49], [5.31, 1.02, 15.66], [3.54, 4.09, 15.66], [1.77, 1.02, 15.66], [-0.0, 4.09, 15.66], [1.77, 5.11, 16.35], [3.54, 2.04, 16.35], [-1.77, 5.11, 16.35], [-0.0, 2.04, 16.35], [1.77, 5.11, 18.52], [3.54, 2.04, 18.52], [-1.77, 5.11, 18.52], [-0.0, 2.04, 18.52], [5.31, 1.02, 19.22], [3.54, 4.09, 19.22], [1.77, 1.02, 19.22], [-0.0, 4.09, 19.22], [5.31, 1.02, 21.38], [3.54, 4.09, 21.38], [1.77, 1.02, 21.38], [-0.0, 4.09, 21.38], [1.77, 5.11, 22.08], [3.54, 2.04, 22.08], [-1.77, 5.11, 22.08], [-0.0, 2.04, 22.08], [1.77, 5.11, 24.24], [3.54, 2.05, 24.24], [-1.77, 5.11, 24.23], [0.0, 2.05, 24.24], [5.31, 1.02, 24.9], [3.55, 4.09, 24.93], [1.77, 1.01, 24.93], [-0.01, 4.1, 24.92], [5.31, 1.02, 27.08], [3.57, 4.1, 27.08], [1.77, 0.99, 27.08], [-0.03, 4.11, 27.08], [1.77, 5.11, 27.79], [3.54, 2.04, 27.79], [-1.77, 5.11, 27.91], [-0.0, 2.05, 27.78], [1.75, 3.07, 29.23], [-1.79, 3.75, 40.82], [5.29, 2.39, 38.73], [-1.79, 3.75, 36.63], [5.29, 2.39, 34.54], [-1.79, 3.75, 32.44], [5.29, 2.39, 30.35], [-0.61, 5.8, 40.82], [-0.61, 4.44, 38.73], [-0.61, 5.8, 36.63], [-0.61, 4.44, 34.54], [-0.61, 5.8, 32.44], [-0.61, 4.44, 30.35], [4.11, 1.71, 40.82], [4.11, 0.35, 38.73], [4.11, 1.71, 36.63], [4.11, 0.35, 34.54], [4.11, 1.71, 32.44], [4.11, 0.35, 30.35], [0.57, 3.75, 40.82], [0.57, 2.39, 38.73], [0.57, 3.75, 36.63], [0.57, 2.39, 34.54], [0.57, 3.75, 32.44], [0.57, 2.39, 30.35], [1.75, 5.8, 40.82], [1.75, 4.44, 38.73], [1.75, 5.8, 36.63], [1.75, 4.44, 34.54], [1.75, 5.8, 32.44], [1.75, 4.44, 30.35], [-0.61, 1.71, 40.82], [6.47, 0.35, 38.73], [-0.61, 1.71, 36.63], [6.47, 0.35, 34.54], [-0.61, 1.71, 32.44], [6.47, 0.35, 30.35], [2.93, 3.75, 40.82], [2.93, 2.39, 38.73], [2.93, 3.75, 36.63], [2.93, 2.39, 34.54], [2.93, 3.75, 32.44], [2.93, 2.39, 30.35], [-2.97, 5.8, 40.82], [4.11, 4.44, 38.73], [-2.97, 5.8, 36.63], [4.11, 4.44, 34.54], [-2.97, 5.8, 32.44], [4.11, 4.44, 30.35], [1.75, 1.71, 40.82], [1.75, 0.35, 38.73], [1.75, 1.71, 36.63], [1.75, 0.35, 34.54], [1.75, 1.71, 32.44], [1.75, 0.35, 30.35]], "relaxed_positions_A": [[1.8, 5.08, 7.18], [3.54, 2.08, 7.18], [-1.8, 5.09, 7.18], [5.12, 0.9, 7.79], [3.54, 4.08, 7.76], [1.97, 0.91, 7.8], [-0.0, 4.3, 7.79], [5.32, 1.03, 9.95], [3.54, 4.09, 9.98], [1.76, 1.03, 9.95], [0.0, 4.07, 9.95], [1.79, 5.1, 10.63], [3.54, 2.06, 10.63], [-1.79, 5.1, 10.63], [0.0, 2.04, 10.65], [1.77, 5.11, 12.8], [3.54, 2.04, 12.8], [-1.77, 5.11, 12.8], [0.0, 2.04, 12.8], [5.31, 1.02, 13.49], [3.54, 4.09, 13.49], [1.77, 1.02, 13.49], [0.0, 4.09, 13.49], [5.31, 1.02, 15.66], [3.54, 4.09, 15.66], [1.77, 1.02, 15.66], [0.0, 4.09, 15.66], [1.77, 5.11, 16.35], [3.54, 2.04, 16.35], [-1.77, 5.11, 16.35], [0.0, 2.04, 16.35], [1.77, 5.11, 18.52], [3.54, 2.04, 18.52], [-1.77, 5.11, 18.52], [0.0, 2.04, 18.52], [5.31, 1.02, 19.22], [3.54, 4.09, 19.22], [1.77, 1.02, 19.22], [0.0, 4.09, 19.22], [5.31, 1.02, 21.38], [3.54, 4.09, 21.38], [1.77, 1.02, 21.38], [0.0, 4.09, 21.38], [1.77, 5.11, 22.08], [3.54, 2.04, 22.08], [-1.77, 5.11, 22.08], [0.0, 2.04, 22.08], [1.77, 5.11, 24.25], [3.54, 2.05, 24.24], [-1.77, 5.11, 24.22], [-0.0, 2.05, 24.25], [5.31, 1.02, 24.93], [3.55, 4.09, 24.91], [1.77, 1.01, 24.91], [-0.01, 4.1, 24.91], [5.31, 1.03, 27.12], [3.56, 4.1, 27.07], [1.77, 1.0, 27.07], [-0.03, 4.1, 27.07], [1.76, 5.09, 27.79], [3.51, 2.06, 27.8], [-1.77, 5.11, 27.85], [0.02, 2.06, 27.79], [1.76, 3.07, 29.24], [-1.78, 3.75, 40.75], [5.3, 2.39, 38.65], [-1.78, 3.75, 36.56], [5.3, 2.39, 34.53], [-1.79, 3.75, 32.42], [5.3, 2.39, 30.41], [-0.6, 5.8, 40.75], [-0.6, 4.43, 38.65], [-0.6, 5.8, 36.56], [-0.6, 4.43, 34.51], [-0.6, 5.8, 32.42], [-0.63, 4.45, 30.42], [4.12, 1.71, 40.75], [4.12, 0.35, 38.65], [4.12, 1.71, 36.56], [4.11, 0.34, 34.53], [4.12, 1.71, 32.46], [4.12, 0.35, 30.41], [0.58, 3.75, 40.75], [0.58, 2.39, 38.65], [0.58, 3.75, 36.56], [0.57, 2.39, 34.53], [0.57, 3.75, 32.45], [0.56, 2.38, 30.45], [1.76, 5.8, 40.75], [1.76, 4.43, 38.65], [1.76, 5.8, 36.56], [1.76, 4.44, 34.53], [1.75, 5.8, 32.45], [1.76, 4.45, 30.45], [-0.6, 1.71, 40.75], [6.48, 0.35, 38.65], [-0.6, 1.71, 36.56], [6.48, 0.34, 34.53], [-0.61, 1.71, 32.45], [6.48, 0.35, 30.41], [2.94, 3.75, 40.75], [2.94, 2.39, 38.65], [2.94, 3.75, 36.56], [2.94, 2.39, 34.53], [2.93, 3.75, 32.45], [2.95, 2.38, 30.45], [-2.96, 5.8, 40.75], [4.12, 4.43, 38.65], [-2.96, 5.8, 36.56], [4.12, 4.43, 34.52], [-2.97, 5.8, 32.42], [4.14, 4.45, 30.42], [1.76, 1.71, 40.75], [1.76, 0.35, 38.65], [1.76, 1.71, 36.56], [1.76, 0.34, 34.52], [1.75, 1.71, 32.45], [1.76, 0.32, 30.42]], "largest_force_eV_per_A": 0.063}, "notes_on_the_results": {"warnings": ["Alone, the slab of InN has states deep in its gap, as a face that isn't fully reconstructed does. Its bare levels, the dipole and the work may therefore be far from a real surface's, and so may the line-up where the crystals hardly bond.", "r²SCAN all but closes InN's gap, so its edges are less sure.", "The Fermi level has reached r²SCAN's own conduction band, whose carriers hold it back, so the barriers are less sure. The edges are read just behind the relaxed atoms.", "A negative barrier's size isn't reliable, since the edges were corrected after the charge had settled, and the k-mesh misses the band's extremum. It means that there is little or no barrier, and that the other is about the gap.", "The joined cell has rearranged, moving an atom of N in InN by 2.2 Å, and another search could end elsewhere.", "Alone, the slab of InN has rearranged, moving an atom of N by 2.2 Å. Its bare levels are that slab's, and the work is measured against it."]}, "run_times": ["structure search with the learned potential PET-MAD and D3 (118 atoms): 196 s on 16 vCPUs (Intel Xeon).", "r²SCAN+rVV10 potentials and edges of a bulk crystal in our DFT code (4 atoms): 4 s on 16 vCPUs (AMD EPYC).", "HSE06 band edges of a bulk crystal in our DFT code (4 atoms): 6 s on 16 vCPUs (AMD EPYC).", "r²SCAN+rVV10 relaxation of a slab in our DFT code, 3 runs (54 to 118 atoms): 76 to 2,633 s each on 16 vCPUs (AMD EPYC, Intel Xeon).", "r²SCAN+rVV10 single point of a slab in our DFT code (118 atoms): 906 s on 60 vCPUs (Intel Xeon).", "r²SCAN+rVV10 single point of a slab in our DFT code, 2 runs (54 to 64 atoms): 90 to 434 s each on 16 vCPUs (Intel Xeon)."]}